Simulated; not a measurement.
{"material": "P6₃/mmc ZrNi₃(0001) on C2/m Y₂Si₂O₇(010)", "family": "metals on semiconductors and insulators", "design": {"substrate": "Y2Si2O7", "film": "ZrNi3", "fit": 1}, "method": "One abrupt interface between two stoichiometric slabs in vacuum, at 0 K, with the film strained to the substrate. Indices are on the axes of each space group's standard setting. Each crystal was relaxed beforehand in r²SCAN+rVV10 in VASP. The learned potential PET-MAD ranked its faces and endings, and with D3 chose the arrangement, and but for magnetic metals and some other magnets set the film's thinning and inner displacements and each slab's far face, which DFT holds as they are. r²SCAN+rVV10 in our DFT code (PAW, 480 eV, dipole correction) relaxed up to 6 Å on each side of the interface, and the same atoms of each slab alone, for up to three pairs of endings. The values are those of the pair with the highest work of separation less the cost of its two cuts, which is the potential's less what the bare slabs gain in DFT. Band edges are those of the unstrained bulk crystals in HSE06, plus any spin–orbit shift from r²SCAN in VASP, lined up by the atoms' potentials in each slab's middle, and followed to the interface along any field there.", "check_against_measurements": {"summary": "The barriers were compared with published measurements on 249 pairs, whatever face was measured and with a pair's two barriers related by its measured gap, and were 0.45 eV off for electrons and 0.53 for holes (root mean square), with the largest misses on wide gaps. Their differences between two substrates under one metal beat predicting none, though for electrons only narrowly without the gaps of over 5 eV, but those between two metals on one substrate didn't: they were 0.44 eV off against 0.38, though 70% of those measured at 0.2 eV or more had the right sign. The works were compared with those of 62 pairs, mostly from liquid drops on ceramics or glass and then raised by 28% (the median by which the solid metals' calculated surface energies exceed their liquids' measured surface tensions), and were 0.76 J/m² too high on average, most of all on nitrides, SiC and diamond, and their differences were worse than predicting none (1.04 against 0.54 J/m²). The dipole is unchecked. Where two metals' barriers were calculated to differ by 0.65 eV or more, the measured difference was typically a third of that, so a ranking of metals is the calculation's, and may not hold in real contacts. The 25 electron barriers that were calculated at 0.6 eV or less, with 1.5 eV or more for holes, were 0.5 eV too low on average. About a fifth of the library was added after this comparison: most of its magnets, ordered alloys and semimetals, every crystal of over 24 atoms, and those with Pr, Nd or a noble gas. Eleven electron barriers with those metals, seven of them Cr's, were then 0.77 eV off, or 0.43 without Cr on BN, which was 2.2 eV too low. Three more were stopped unfinished.", "properties": {"electron barrier": {"bar": "missed, with an error in a change of substrate of 0.63 eV, against a bar of 0.40 and 1.31 for predicting no change", "least_change_taken_as_resolved": "0.65 eV"}, "hole barrier": {"bar": "missed, with an error in a change of substrate of 0.80 eV, against a bar of 0.40 and 1.71 for predicting no change", "least_change_taken_as_resolved": "0.8 eV"}}, "failed": {"a barrier's change between two metals on one substrate": "an error of 0.44 eV, against a bar of 0.40 and 0.38 for predicting no change", "work of separation": "an error in a change of 1.04 J/m², against a bar of 0.45 and 0.54 for predicting no change"}}, "known_limit": "Against measurements of liquid metals on crystals with a gap, this method's works of separation did worse than predicting no change. They are those of ideal, clean faces, and can be many times the measured ones, above all on diamond, SiC and nitrides.", "warnings": ["Nothing tests how far the two crystals would react in time, or whether this interface could be grown. Other faces, endings or oxygen contents can give very different values."], "caution": "Some of these results are doubtful; see the notes after them.", "substrate": {"formula": "Y2Si2O7", "space_group": "C2/m", "lattice_lengths_A": [6.876, 8.965, 4.718], "face": "(010)", "cells_in_the_ending": 1, "outer_planes_before_relaxing": "Y, O₂ at 0.4 Å, Si₂O₃ at 1.7 Å", "on_the_relaxed_bare_face": "each element's outermost atom lies at a depth of 0.0 Å for Y, 0.1 Å for O and 1.4 Å for Si", "hse06_gap_eV": 6.62, "r2scan_rvv10_gap_without_spin_orbit_coupling_eV": 5.37, "spin_orbit_coupling_included": true, "bare_ionisation_energy_eV": 6.27, "bare_electron_affinity_eV": -0.34}, "film": {"formula": "ZrNi3", "space_group": "P6_3/mmc", "lattice_lengths_A": [5.248, 5.248, 4.263], "face": "(0001)", "cells_in_the_ending": 1, "outer_planes_before_relaxing": "ZrNi₃, ZrNi₃ at 2.1 Å", "on_the_relaxed_bare_face": "each element's outermost atom lies at a depth of 0.0 Å for Zr and 0.0 Å for Ni", "note": "The lattice lengths are the unstrained crystal's, and the bare levels the strained film's.", "bare_work_function_eV": 4.71}, "fit": "4 cells of ZrNi₃(0001) on 3 of Y₂Si₂O₇(010), with [1-100] along [10-1], in 95.3 Å² and 261 atoms; the film is strained by +2.0% and −2.1% in the plane and +0.1% along its normal", "values": {"electron_barrier_eV": 2.45, "hole_barrier_eV": 4.17, "work_of_separation_J_per_m2": 1.46, "shortest_distance_across_A": 2.07, "interface_dipole_eV": 2.61}, "standard_errors": {}, "definitions": {"electron_barrier_eV": "The substrate's conduction edge less the Fermi level.", "hole_barrier_eV": "The Fermi level less the substrate's valence edge.", "work_of_separation_J_per_m2": "The energy to part the interface into two relaxed slabs, with the film still strained.", "shortest_distance_across_A": "The shortest distance between an atom of the substrate and one of the film.", "interface_dipole_eV": "How far joining raises the film's levels against the substrate's, from where a common vacuum level puts them."}, "search": ["the learned potential PET-MAD, with D3's dispersion, relaxed 32 placings, and has a work of separation of 1.56 J/m² for this one", "Y₂Si₂O₇ ends, before relaxing and in one cell of its face, in Y, O₂ at 0.4 Å, Si₂O₃ at 1.7 Å", "ZrNi₃ ends, before relaxing and in one cell of its face, in ZrNi₃, ZrNi₃ at 2.1 Å"], "other_endings": [], "bonding": "shortest distance across 2.07 Å (Zr–O, the film's atom first); contacts within 1.17 times their covalent radii and 0.7 Å of both atoms' shortest: Zr–O 5.2 per nm² at 2.07–2.41 Å, Ni–Y 7.3 per nm² at 2.54–3.08 Å", "structure": {"cell_A": [[-6.116, 6.732, 0.0], [-8.037, -6.732, 0.0], [0.0, 0.0, 48.0]], "symbols": "Y O O Si Si O O O O O Y Y O O Si Si O O O O O Y Y O O Si Si O O O O O Y Y O O Si Si O O O O O Y Y O O Si Si O O O O O Y Y O O Si Si O O O O O Y Y O O Si Si O O O O O Y Y O O Si Si O O O O O Y Y O O Si Si O O O O O Y Y O O Si Si O O O O O Y Y O O Si Si O O O O O Y Y O O Si Si O O O O O Y Y O O Si Si O O O O O Y Y O O Si Si O O O O O Y Y O O Si Si O O O O O Y Zr Ni Ni Ni Zr Ni Ni Ni Zr Ni Ni Ni Zr Ni Ni Ni Zr Ni Ni Ni Zr Ni Ni Ni Zr Ni Ni Ni Zr Ni Ni Ni Zr Ni Ni Ni Zr Ni Ni Ni Zr Ni Ni Ni Zr Ni Ni Ni Zr Ni Ni Ni Zr Ni Ni Ni Zr Ni Ni Ni Zr Ni Ni Ni Zr Ni Ni Ni Zr Ni Ni Ni Zr Ni Ni Ni Zr Ni Ni Ni Zr Ni Ni Ni Zr Ni Ni Ni Zr Ni Ni Ni Zr Ni Ni Ni", "substrate_atoms": 165, "positions_from_the_learned_potential_A": [[-4.02, -3.36, 7.07], [-8.57, 1.82, 7.12], [-6.98, 4.91, 7.12], [-7.76, 5.27, 8.49], [-7.8, 1.46, 8.49], [-7.08, -0.0, 8.5], [-9.02, 4.23, 8.65], [-6.54, 2.5, 8.65], [-6.82, 5.16, 9.84], [-8.73, 1.57, 9.85], [-4.02, -3.36, 10.37], [-9.44, 0.0, 11.28], [-3.3, -1.76, 11.73], [-6.13, 1.76, 11.73], [-7.06, 1.9, 13.06], [-2.37, -1.9, 13.06], [-7.78, 3.37, 13.06], [-8.26, 0.81, 13.06], [-1.17, -0.81, 13.06], [-6.14, 1.78, 14.4], [-3.3, -1.78, 14.4], [-9.44, 0.0, 14.8], [-4.02, -3.37, 15.8], [-8.72, 1.59, 16.2], [-6.84, 5.14, 16.2], [-7.76, 5.26, 17.54], [-7.79, 1.47, 17.54], [-7.08, -0.0, 17.54], [-8.96, 4.17, 17.54], [-6.59, 2.56, 17.54], [-6.84, 5.14, 18.88], [-8.72, 1.59, 18.88], [-4.02, -3.37, 19.28], [-9.44, -0.0, 20.29], [-3.3, -1.78, 20.68], [-6.14, 1.78, 20.68], [-7.06, 1.9, 22.02], [-2.37, -1.9, 22.02], [-7.78, 3.37, 22.02], [-8.26, 0.81, 22.02], [-1.17, -0.81, 22.02], [-6.09, 1.82, 23.34], [-3.31, -1.72, 23.34], [-9.42, -0.03, 23.81], [-4.25, -3.28, 24.59], [-8.87, 1.85, 24.92], [-6.82, 5.29, 25.4], [-1.85, -1.43, 26.55], [-7.88, 1.43, 26.11], [-7.55, -0.08, 25.54], [-3.01, -2.5, 26.21], [-6.57, 2.35, 26.2], [-7.53, 4.7, 28.04], [-8.47, 1.4, 27.61], [-9.74, 3.08, 27.96], [-5.42, 3.37, 7.07], [-3.86, 1.82, 7.12], [-10.3, -1.82, 7.12], [-11.07, -1.46, 8.49], [-3.08, 1.46, 8.49], [-2.36, -0.0, 8.5], [-4.3, 4.23, 8.65], [-9.86, -4.23, 8.65], [-10.14, -1.57, 9.84], [-4.01, 1.57, 9.85], [-5.42, 3.37, 10.37], [-4.72, 0.0, 11.28], [-4.7, 4.97, 11.73], [-9.45, -4.97, 11.73], [-2.34, 1.9, 13.06], [-11.81, -1.9, 13.06], [-3.06, 3.37, 13.06], [-3.54, 0.81, 13.06], [-10.61, -0.81, 13.06], [-9.46, -4.96, 14.4], [-4.7, 4.96, 14.4], [-4.72, 0.0, 14.8], [-5.42, 3.37, 15.8], [-4.0, 1.59, 16.2], [-10.16, -1.59, 16.2], [-11.08, -1.47, 17.54], [-3.07, 1.47, 17.54], [-2.36, 0.0, 17.54], [-4.24, 4.17, 17.54], [-9.91, -4.17, 17.54], [-10.16, -1.59, 18.88], [-4.0, 1.59, 18.88], [-5.42, 3.37, 19.28], [-4.72, 0.0, 20.29], [-4.7, 4.96, 20.68], [-9.46, -4.96, 20.68], [-2.34, 1.9, 22.02], [-11.81, -1.9, 22.02], [-3.06, 3.37, 22.02], [-3.54, 0.81, 22.02], [-10.61, -0.81, 22.02], [-9.46, -4.99, 23.37], [-4.69, 5.0, 23.37], [-4.68, 0.1, 23.78], [-5.35, 3.42, 24.73], [-3.95, 1.67, 25.33], [-10.17, -1.78, 25.31], [-11.07, -1.64, 26.69], [-3.04, 1.55, 26.7], [-2.56, -0.01, 26.79], [-4.44, 4.27, 26.58], [-9.69, -4.35, 26.53], [-10.32, -2.15, 28.06], [-3.77, 2.05, 28.09], [-5.78, 3.18, 28.06], [-8.74, -3.36, 7.07], [-7.18, -4.91, 7.12], [-5.58, -1.82, 7.12], [-6.36, -1.46, 8.49], [-6.4, -5.27, 8.49], [-11.8, -0.0, 8.5], [-7.62, -2.5, 8.65], [-5.14, -4.23, 8.65], [-5.42, -1.57, 9.84], [-7.33, -5.16, 9.85], [-8.74, -3.36, 10.37], [-8.04, -6.73, 11.28], [-8.02, -1.76, 11.73], [-10.85, 1.76, 11.73], [-11.78, 1.9, 13.06], [-7.09, -1.9, 13.06], [-6.38, -3.37, 13.06], [-12.98, 0.81, 13.06], [-5.89, -0.81, 13.06], [-10.85, 1.78, 14.4], [-8.02, -1.78, 14.4], [-8.04, -6.73, 14.8], [-8.74, -3.37, 15.8], [-7.32, -5.14, 16.2], [-5.44, -1.59, 16.2], [-6.36, -1.47, 17.54], [-6.39, -5.26, 17.54], [-11.79, 0.0, 17.54], [-7.56, -2.56, 17.54], [-5.19, -4.17, 17.54], [-5.44, -1.59, 18.88], [-7.32, -5.14, 18.88], [-8.74, -3.37, 19.28], [-0.0, 0.0, 20.29], [-8.02, -1.78, 20.68], [-10.85, 1.78, 20.68], [-11.78, 1.9, 22.02], [-7.09, -1.9, 22.02], [-6.38, -3.37, 22.02], [-12.98, 0.81, 22.02], [-5.89, -0.81, 22.02], [-10.92, 1.7, 23.37], [-8.04, -1.84, 23.35], [-14.15, -0.0, 23.78], [-8.73, -3.43, 24.74], [-7.24, -5.31, 25.35], [-5.36, -1.38, 25.29], [-6.6, -1.18, 26.31], [-12.3, 1.34, 26.59], [-11.47, -0.05, 26.67], [-7.45, -2.55, 26.35], [-5.1, -4.21, 26.45], [-6.34, -0.61, 27.79], [-6.84, -5.12, 28.07], [-8.39, -3.44, 28.08], [-1.04, 1.06, 40.93], [-6.59, 5.27, 40.87], [-3.06, -0.61, 40.87], [-8.64, 3.58, 40.88], [-8.12, 5.0, 38.8], [-2.64, 0.78, 38.82], [-6.05, 6.62, 38.82], [-8.53, -4.19, 38.82], [-1.04, 1.05, 36.69], [-6.49, 5.29, 36.68], [-3.12, -0.55, 36.68], [-8.66, 3.5, 36.68], [-8.12, 5.0, 34.56], [-2.69, 0.77, 34.57], [-6.02, 6.6, 34.58], [-8.53, -4.16, 34.58], [-1.06, 1.05, 32.54], [-6.52, 5.27, 32.46], [-3.11, -0.55, 32.41], [-8.63, 3.53, 32.41], [-7.98, 5.01, 30.15], [-2.5, 0.8, 30.41], [-6.11, 6.7, 30.46], [-8.63, -4.2, 30.53], [-5.06, -2.31, 40.93], [-10.61, 1.9, 40.87], [-7.08, -3.98, 40.87], [-12.66, 0.21, 40.88], [-12.13, 1.64, 38.8], [-6.65, -2.59, 38.82], [-10.07, 3.26, 38.82], [-4.51, -0.82, 38.82], [-5.06, -2.31, 36.69], [-10.51, 1.92, 36.68], [-7.14, -3.91, 36.68], [-12.68, 0.14, 36.68], [-12.13, 1.64, 34.56], [-6.7, -2.59, 34.56], [-10.04, 3.24, 34.57], [-4.51, -0.8, 34.56], [-5.06, -2.29, 32.51], [-10.54, 1.92, 32.44], [-7.12, -3.93, 32.44], [-12.67, 0.16, 32.43], [-6.11, -5.11, 30.12], [-6.57, -2.58, 30.41], [-10.11, 3.32, 30.47], [-4.47, -0.94, 30.38], [-6.11, 2.74, 40.93], [-5.55, 0.22, 40.87], [-8.12, 1.07, 40.87], [-7.59, -1.47, 40.88], [-7.07, -0.05, 38.8], [-7.7, 2.46, 38.82], [-5.0, 1.57, 38.82], [-5.56, 4.22, 38.82], [-6.1, 2.74, 36.69], [-5.44, 0.24, 36.68], [-8.19, 1.14, 36.68], [-7.62, -1.54, 36.68], [-7.07, -0.04, 34.53], [-7.73, 2.45, 34.56], [-4.99, 1.55, 34.55], [-5.55, 4.23, 34.57], [-6.09, 2.71, 32.47], [-5.51, 0.21, 32.35], [-8.14, 1.09, 32.38], [-7.61, -1.5, 32.37], [-6.94, -0.11, 29.71], [-7.58, 2.42, 30.39], [-5.04, 1.58, 30.37], [-5.46, 4.24, 30.49], [-10.12, -0.63, 40.93], [-9.56, -3.15, 40.87], [-4.11, 4.44, 40.87], [-3.57, 1.89, 40.88], [-3.05, 3.32, 38.8], [-11.72, -0.91, 38.82], [-9.02, -1.79, 38.82], [-9.58, 0.86, 38.82], [-10.12, -0.63, 36.69], [-9.46, -3.13, 36.68], [-4.17, 4.5, 36.68], [-3.6, 1.82, 36.68], [-3.05, 3.32, 34.57], [-11.75, -0.91, 34.57], [-9.0, -1.8, 34.56], [-9.57, 0.88, 34.57], [-10.12, -0.6, 32.48], [-9.55, -3.09, 32.43], [-4.08, 4.47, 32.44], [-3.58, 1.87, 32.38], [-11.08, -3.37, 29.95], [-11.62, -0.85, 30.42], [-9.01, -1.66, 30.37], [-9.59, 0.83, 30.36]], "relaxed_positions_A": [[-4.02, -3.36, 7.07], [-8.57, 1.82, 7.12], [-6.98, 4.91, 7.12], [-7.76, 5.27, 8.49], [-7.8, 1.46, 8.49], [-7.08, -0.0, 8.5], [-9.02, 4.23, 8.65], [-6.54, 2.5, 8.65], [-6.82, 5.16, 9.84], [-8.73, 1.57, 9.85], [-4.02, -3.36, 10.37], [-9.44, 0.0, 11.28], [-3.3, -1.76, 11.73], [-6.13, 1.76, 11.73], [-7.06, 1.9, 13.06], [-2.37, -1.9, 13.06], [-7.78, 3.37, 13.06], [-8.26, 0.81, 13.06], [-1.17, -0.81, 13.06], [-6.14, 1.78, 14.4], [-3.3, -1.78, 14.4], [-9.44, 0.0, 14.8], [-4.02, -3.37, 15.8], [-8.72, 1.59, 16.2], [-6.84, 5.14, 16.2], [-7.76, 5.26, 17.54], [-7.79, 1.47, 17.54], [-7.08, 0.0, 17.54], [-8.96, 4.17, 17.54], [-6.59, 2.56, 17.54], [-6.84, 5.14, 18.88], [-8.72, 1.59, 18.88], [-4.02, -3.37, 19.28], [-9.44, 0.0, 20.29], [-3.3, -1.78, 20.68], [-6.14, 1.78, 20.68], [-7.06, 1.9, 22.02], [-2.37, -1.9, 22.02], [-7.78, 3.37, 22.02], [-8.26, 0.81, 22.02], [-1.17, -0.81, 22.02], [-6.09, 1.82, 23.34], [-3.31, -1.71, 23.34], [-9.42, -0.04, 23.83], [-4.22, -3.29, 24.61], [-8.88, 1.82, 24.96], [-6.83, 5.28, 25.39], [-1.86, -1.43, 26.54], [-7.85, 1.4, 26.13], [-7.5, -0.08, 25.51], [-2.99, -2.53, 26.23], [-6.57, 2.37, 26.21], [-7.51, 4.75, 28.04], [-8.44, 1.33, 27.64], [-9.71, 3.04, 27.97], [-5.42, 3.37, 7.07], [-3.86, 1.82, 7.12], [-10.3, -1.82, 7.12], [-11.07, -1.46, 8.49], [-3.08, 1.46, 8.49], [-2.36, -0.0, 8.5], [-4.3, 4.23, 8.65], [-9.86, -4.23, 8.65], [-10.14, -1.57, 9.84], [-4.01, 1.57, 9.85], [-5.42, 3.37, 10.37], [-4.72, 0.0, 11.28], [-4.7, 4.97, 11.73], [-9.45, -4.97, 11.73], [-2.34, 1.9, 13.06], [-11.81, -1.9, 13.06], [-3.06, 3.37, 13.06], [-3.54, 0.81, 13.06], [-10.61, -0.81, 13.06], [-9.46, -4.96, 14.4], [-4.7, 4.96, 14.4], [-4.72, 0.0, 14.8], [-5.42, 3.37, 15.8], [-4.0, 1.59, 16.2], [-10.16, -1.59, 16.2], [-11.08, -1.47, 17.54], [-3.07, 1.47, 17.54], [-2.36, 0.0, 17.54], [-4.24, 4.17, 17.54], [-9.91, -4.17, 17.54], [-10.16, -1.59, 18.88], [-4.0, 1.59, 18.88], [-5.42, 3.37, 19.28], [-4.72, 0.0, 20.29], [-4.7, 4.96, 20.68], [-9.46, -4.96, 20.68], [-2.34, 1.9, 22.02], [-11.81, -1.9, 22.02], [-3.06, 3.37, 22.02], [-3.54, 0.81, 22.02], [-10.61, -0.81, 22.02], [-9.46, -4.99, 23.36], [-4.69, 5.0, 23.36], [-4.69, 0.1, 23.8], [-5.35, 3.42, 24.73], [-3.95, 1.7, 25.3], [-10.14, -1.77, 25.32], [-11.05, -1.62, 26.69], [-3.04, 1.56, 26.67], [-2.59, -0.01, 26.73], [-4.42, 4.3, 26.55], [-9.69, -4.35, 26.51], [-10.33, -2.13, 28.09], [-3.79, 2.07, 28.04], [-5.74, 3.24, 28.04], [-8.74, -3.36, 7.07], [-7.18, -4.91, 7.12], [-5.58, -1.82, 7.12], [-6.36, -1.46, 8.49], [-6.4, -5.27, 8.49], [-11.8, -0.0, 8.5], [-7.62, -2.5, 8.65], [-5.14, -4.23, 8.65], [-5.42, -1.57, 9.84], [-7.33, -5.16, 9.85], [-8.74, -3.36, 10.37], [-8.04, -6.73, 11.28], [-8.02, -1.76, 11.73], [-10.85, 1.76, 11.73], [-11.78, 1.9, 13.06], [-7.09, -1.9, 13.06], [-6.38, -3.37, 13.06], [-12.98, 0.81, 13.06], [-5.89, -0.81, 13.06], [-10.85, 1.78, 14.4], [-8.02, -1.78, 14.4], [-8.04, -6.73, 14.8], [-8.74, -3.37, 15.8], [-7.32, -5.14, 16.2], [-5.44, -1.59, 16.2], [-6.36, -1.47, 17.54], [-6.39, -5.26, 17.54], [-11.79, 0.0, 17.54], [-7.56, -2.56, 17.54], [-5.19, -4.17, 17.54], [-5.44, -1.59, 18.88], [-7.32, -5.14, 18.88], [-8.74, -3.37, 19.28], [0.0, 0.0, 20.29], [-8.02, -1.78, 20.68], [-10.85, 1.78, 20.68], [-11.78, 1.9, 22.02], [-7.09, -1.9, 22.02], [-6.38, -3.37, 22.02], [-12.98, 0.81, 22.02], [-5.89, -0.81, 22.02], [-10.91, 1.71, 23.36], [-8.04, -1.84, 23.34], [-14.15, -0.0, 23.8], [-8.73, -3.43, 24.75], [-7.22, -5.3, 25.34], [-5.34, -1.41, 25.28], [-6.57, -1.21, 26.3], [-12.28, 1.35, 26.58], [-11.43, -0.03, 26.65], [-7.45, -2.57, 26.35], [-5.08, -4.19, 26.46], [-6.32, -0.63, 27.78], [-6.84, -5.13, 28.06], [-8.39, -3.46, 28.09], [-1.06, 1.05, 40.91], [-6.62, 5.27, 40.86], [-3.08, -0.62, 40.86], [-8.66, 3.57, 40.86], [-8.14, 5.0, 38.78], [-2.66, 0.77, 38.8], [-6.07, 6.62, 38.8], [-8.56, -4.19, 38.8], [-1.06, 1.05, 36.68], [-6.51, 5.28, 36.67], [-3.14, -0.55, 36.67], [-8.69, 3.5, 36.67], [-8.14, 5.01, 34.52], [-2.7, 0.77, 34.56], [-6.04, 6.6, 34.57], [-8.54, -4.16, 34.56], [-1.08, 1.04, 32.55], [-6.52, 5.27, 32.44], [-3.15, -0.54, 32.39], [-8.66, 3.53, 32.39], [-8.03, 5.02, 30.17], [-2.48, 0.82, 30.41], [-6.17, 6.73, 30.44], [-8.64, -4.24, 30.5], [-5.08, -2.31, 40.91], [-10.64, 1.9, 40.86], [-7.1, -3.98, 40.86], [-12.68, 0.21, 40.86], [-12.16, 1.63, 38.78], [-6.68, -2.59, 38.8], [-10.09, 3.25, 38.8], [-4.54, -0.83, 38.8], [-5.08, -2.32, 36.68], [-10.53, 1.92, 36.67], [-7.16, -3.92, 36.67], [-12.71, 0.14, 36.67], [-12.15, 1.64, 34.53], [-6.72, -2.59, 34.54], [-10.06, 3.24, 34.55], [-4.53, -0.8, 34.55], [-5.08, -2.29, 32.53], [-10.55, 1.92, 32.4], [-7.14, -3.93, 32.42], [-12.68, 0.14, 32.39], [-6.13, -5.1, 30.12], [-6.54, -2.56, 30.38], [-10.17, 3.35, 30.44], [-4.54, -0.96, 30.38], [-6.13, 2.74, 40.91], [-5.57, 0.22, 40.86], [-8.15, 1.07, 40.86], [-7.61, -1.48, 40.86], [-7.09, -0.05, 38.78], [-7.73, 2.46, 38.8], [-5.02, 1.57, 38.8], [-5.59, 4.22, 38.8], [-6.13, 2.73, 36.68], [-5.46, 0.23, 36.67], [-8.21, 1.13, 36.67], [-7.64, -1.55, 36.67], [-7.08, -0.04, 34.5], [-7.75, 2.45, 34.55], [-5.0, 1.55, 34.54], [-5.57, 4.24, 34.56], [-6.11, 2.72, 32.5], [-5.53, 0.22, 32.34], [-8.17, 1.09, 32.37], [-7.64, -1.51, 32.32], [-6.99, -0.07, 29.66], [-7.55, 2.44, 30.4], [-5.1, 1.62, 30.39], [-5.49, 4.21, 30.49], [-10.15, -0.63, 40.91], [-9.59, -3.15, 40.86], [-4.13, 4.43, 40.86], [-3.59, 1.89, 40.86], [-3.07, 3.32, 38.78], [-11.74, -0.91, 38.8], [-9.04, -1.8, 38.8], [-9.6, 0.86, 38.8], [-10.15, -0.63, 36.68], [-9.48, -3.13, 36.67], [-4.19, 4.5, 36.67], [-3.62, 1.82, 36.67], [-3.07, 3.32, 34.53], [-11.76, -0.91, 34.56], [-9.02, -1.8, 34.55], [-9.59, 0.88, 34.56], [-10.14, -0.61, 32.5], [-9.55, -3.1, 32.41], [-4.1, 4.47, 32.42], [-3.61, 1.87, 32.36], [-11.1, -3.43, 29.96], [-11.63, -0.86, 30.39], [-9.05, -1.66, 30.33], [-9.61, 0.83, 30.36]], "largest_force_eV_per_A": 0.128}, "notes_on_the_results": {"warnings": ["The joined cell has rearranged, moving an atom of O in Y₂Si₂O₇ by 1.3 Å, and another search could end elsewhere."]}, "run_times": ["structure search with the learned potential PET-MAD and D3 (261 atoms): 824 s on 16 vCPUs (AMD EPYC).", "r²SCAN+rVV10 potentials and edges of a bulk crystal in our DFT code (11 atoms): 6 s on 16 vCPUs (AMD EPYC).", "HSE06 band edges of a bulk crystal in our DFT code (11 atoms): 8 s on 16 vCPUs (AMD EPYC).", "r²SCAN+rVV10 relaxation of a slab in our DFT code, 3 runs (96 to 261 atoms): 94 to 2,609 s each on 16 vCPUs (Intel Xeon).", "r²SCAN+rVV10 single point of a slab in our DFT code (261 atoms): 465 s on 60 vCPUs (AMD EPYC).", "r²SCAN+rVV10 single point of a slab in our DFT code, 2 runs (96 to 165 atoms): 167 to 269 s each on 16 vCPUs (Intel Xeon)."]}